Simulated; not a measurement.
{"film": "amorphous In–Ga–Zn oxide (In:Ga:Zn = 2:3:1)", "defect": "an added N₂ molecule", "series": "N₂ molecules in amorphous In–Ga–Zn oxide (In:Ga:Zn = 2:3:1), from site to site", "method": "Plane-wave PAW DFT in our DFT code, at the one k-point (¼, ¼, ¼) and at the film's own fixed lattice. r²SCAN found the structures, with the middle of a smooth cutoff at 330 eV in the searches and then at 540 eV. HSE06, DD-PBE0 and HISS are single points at those structures, at 510 eV. DD-PBE0 has 1/ε∞ = 0.282 of exact exchange, by the film's calculated ε∞, and HISS is a double range-separated hybrid. An even number of electrons was relaxed without spin, and then tested for a lower magnetic state in r²SCAN, but not in the hybrids. \"HSE06, relaxed\" is no single point, but has each structure converged again in HSE06. At each charge DFT relaxed starting structures about the site. Where a first round of those gave a form of the wanted sort, with an even number of electrons, a learned potential proposed more. The lowest form of that sort was taken, which needn't be the lowest in the cell. Where hops were searched, it then settled, step by step, into any lower minimum that it reaches with its charge kept, either over less than 0.2 eV or, if that minimum is no hop away, by a way no higher than its lowest hop. The film wasn't annealed about it. Only whole, neutral N₂ was searched. The first starts lay within about 3.5 Å of the chosen O, and were followed wherever they relaxed to. No dispersion correction was added, which would lower a molecule's energy in the film. Its turning and rattling are treated as harmonic vibrations, which is crude in a wide void. A formation energy counts from the free molecule at rest. The edges are from a 2×2×2 mesh through Γ. Electrons that spread over more than a quarter of the atoms are the band's, and give no value. Atoms' charges and spins, lengths and harmonic wavenumbers are r²SCAN's, the last with all but the defect's own atoms held. A free energy adds the ideal gases, those atoms' modes and an O₂'s spin states, less the chosen O's three modes for each O of the film that those atoms include or replace, and no other change in the film's vibrations or edges. To see whether the glass itself had relaxed, each of r²SCAN's forms was undone and relaxed, which can miss a gain. A form one hop away wasn't, and may include one. It's the end of a hop that was recorded, and others may end lower. In, Ga and Zn count as bonded to O, F or N within 2.65, 2.35 and 2.5 Å, and to Cl within 0.35 more. Two anions are bonded within 2.1 Å, or 2.3 with Cl. A metal's count of O leaves out an added O₂. Its bond to O is broken or made if it passes that length by 0.15 Å on both sides. Coordinates are in Å from the middle of the defect's anions, or from the O that has most of a lone hole, as are a form's distances to the chosen site and to other forms. The film's change leaves out any atom that is added or taken out, with its bonds.", "film's_making": "The film is modelled by 8 cubic, periodic and stoichiometric cells of 174 atoms, with no surface and no hydrogen of their own. A learned potential cooled each from a melt, at 10 K/ps from 1,900 to 700 K, at no pressure. r²SCAN relaxed the cells to zero pressure, though a cube keeps a shear stress of about 1 GPa, and aged them: it put a vacancy (neutral, and +2) or a proton at each O, or a hydride beside each metal atom, relaxed, undid that and relaxed again, and kept any form that was over 0.04 eV lower with no O–O or metal–metal bond. A wider search can still find lower ones. A sputtered or ALD film isn't made so, and its structure may differ.", "known_errors": "At 30 sites of ten such defects in three compositions, r²SCAN's search was repeated with up to twice the starts and other random shakes. Of their 55 forms, 51 kept their energy within 0.05 eV. The other four differed by 0.3 to 0.5 eV (20 to 35% of r²SCAN's mean gap), two each way, so a search can miss a lower form. In cells four times as large, relaxed again in r²SCAN at the lower cutoff and with no new search, 55 formation energies moved by 0.13 eV, and 39 levels by 0.12 (root mean squares; both about 9% of that gap). Those of charged added O, of two holes and of two trapped electrons moved by up to 0.5. At the same structures, 16 r²SCAN levels differed in VASP by 0.04 eV, and 47 formation energies by 0.08 (root mean squares; 3 and 6% of that gap).", "lab_check": "No energy or level of this defect in an amorphous film was compared with a measurement, so those and their trends with composition are unchecked.", "cell": {"atoms": "In24 Ga36 Zn12 O102", "side_Å": 12.98, "film's_density_g/cm³": 5.81}, "site": "cell 2, site 138, an O that was chosen beside its cell's widest void", "cell's_gap_eV": {"r²SCAN": 1.59, "HSE06": 2.67, "DD-PBE0": 3.68, "HISS": 3.64, "HSE06, relaxed": 2.68}, "charges": [{"charge": "0", "starting_structures": "27", "it_is": "an N₂ molecule", "bonds": ["N–N at 1.094 Å"], "its_anions": [{"atom": "N", "its_metals_(and_how_many_O_each_has)": "In at 2.53 Å (5 O)", "Bader_charge_e": -0.08}, {"atom": "N", "its_metals_(and_how_many_O_each_has)": "none", "Bader_charge_e": -0.02}], "from_the_chosen_site_Å": 2.43, "film's_change": {"furthest_move": "Zn by 0.62 Å", "move_over_0.5_Å": "1 Zn", "bonds_broken": "1 Zn–O", "bonds_made": "1 Zn–O"}, "atoms_within_3.5_Å_xyz": "N 0.09 -0.27 0.47; N -0.09 0.27 -0.47; O 0.46 2.02 1.74; O -0.76 -2.59 -0.21; O 1.70 -1.21 -1.78; O -1.78 2.20 -0.26; O 2.10 1.63 -1.13; Ga 0.12 -2.24 -1.82; O -2.13 0.13 1.95; In 0.25 2.95 -0.18; In 0.67 -2.43 1.65; Ga -2.84 0.96 0.53; Ga 1.80 0.54 -2.54; O -3.07 -0.45 -0.69; O 1.54 -0.94 2.86; O -1.27 -1.50 -2.78; Ga -2.56 -2.21 -0.40", "its_own_atoms'_wavenumbers_cm⁻¹": [2376, 291, 259, 224, 190, 148], "formation_energy_eV": {"r²SCAN": 1.21, "HSE06": 1.63, "DD-PBE0": 1.61, "HISS": 1.54, "HSE06, relaxed": 1.62}, "to_add_for_a_free_energy_eV": {"against": "1 bar of N₂", "100 °C": 0.63}}], "note_on_the_runs": "A run of rough relaxations has up to four, with the time of all and the steps of the longest.", "run_times": ["rough r²SCAN relaxations of a search, in our DFT code, 9 runs (174 to 176 atoms): 63 to 2,004 s each on 4 vCPUs (AMD EPYC, Intel Xeon).", "relaxations with a learned potential, and not DFT (176 atoms): 6 s on one shared H100.", "r²SCAN relaxation and single point, in our DFT code, 3 runs (174 to 176 atoms): 265 to 708 s each on 8 vCPUs (AMD EPYC, Intel Xeon).", "single points in HSE06, DD-PBE0, HISS, with the search for lower states, in our DFT code (176 atoms): 47 s on one H100.", "HSE06 relaxation and single point, in our DFT code (176 atoms): 39 s on one H100.", "r²SCAN force constants by finite differences, in our DFT code, 2 runs (174 to 176 atoms): 551 to 861 s each on 8 vCPUs (Intel Xeon).", "the molecule N₂ in each method, with its modes, in our DFT code (2 atoms): 356 s on 8 vCPUs (Intel Xeon).", "single points in HSE06, DD-PBE0, HISS, with the search for lower states, in our DFT code (174 atoms): 1,868 s on 16 vCPUs (Intel Xeon).", "HSE06 relaxation and single point, in our DFT code (174 atoms): 1,232 s on 16 vCPUs (Intel Xeon).", "single points in r²SCAN, HSE06, DD-PBE0, HISS, with the search for lower states, in our DFT code (174 atoms): 2,889 s on 32 vCPUs (AMD EPYC).", "single points in HSE06, with the search for lower states, in our DFT code (174 atoms): 39 s on one H100."]}